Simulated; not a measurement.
{"formula": "Tl2MgSn2S6", "space_group": "C2/m", "property": "Bader charges", "method": {"name": "r²SCAN+rVV10, with Bader's analysis of the density", "program": "our DFT code", "known_error": "In our tests on over 100 crystals, our DFT code's and VASP's mean charges of an element differed by 0.01 e in the median, and by about 0.3 e at most, in perchlorates, where our DFT code's match a calculation with all the electrons."}, "notes": ["A Bader charge is not an oxidation state: in a salt it's usually smaller, and in an alloy it also counts how the atoms share the space.", "Our own script averages the atoms' charges, and gives any maximum of the density on a bond between two like atoms of a non-metal or metalloid to those atoms.", "The values leave out spin–orbit coupling.", "The remaining notes are on the crystal's structure and ground state.", "Without spin–orbit coupling, a narrow gap in r²SCAN+rVV10 of a compound of Sb, Te, Hg or Tl can be too wide as well as too narrow."], "structure": {"cell": {"a": 6.469, "b": 11.167, "c": 7.813, "beta": 105.46}, "sites": [["Tl", "4g", 0, 0.1626, 0], ["Mg", "2c", 0, 0, 0.5], ["Sn", "4h", 0, 0.3327, 0.5], ["S", "4i", 0.2802, 0, 0.3116], ["S", "8j", 0.231, 0.1697, 0.6909]], "relaxed_in": "r²SCAN+rVV10", "starting_structure": "a guess, made by putting other elements into another crystal's structure, and relaxing or resizing it with learned potentials"}, "values": {"mean_charges_e": {"Tl": 0.64, "Mg": 1.7, "Sn": 1.7, "S": -1.06}, "mean_basin_volumes_Å3": {"Tl": 30.3, "Mg": 5.8, "Sn": 14.5, "S": 28.5}}, "ground_state": {"method": "r²SCAN+rVV10", "program": "our DFT code", "energy_above_hull_meV_per_atom": 0, "magnetic_order": "none"}, "notes_on_the_results": {"notes": ["The basins leave out 2% of the cell, where the density is under 0.001 electrons per bohr³."]}, "run_times": {"this_property": ["Our DFT code, r²SCAN+rVV10 single point with Bader charges (11 atoms, 180 k-points): 10 s on 16 vCPUs (AMD EPYC)."]}}